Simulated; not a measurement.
{"formula": "La3Zn3Al2", "space_group": "Cmcm", "property": "plasma frequency and Fermi velocity", "method": {"name": "r²SCAN", "program": "The DFT code and BoltzTraP2 26.3.1", "known_error": "In our tests on 28 metals, its plasma frequencies missed the measured ones by 13% in the median and were mostly too high, most of all in the magnets Fe and FeSn, at 1.7 and 2.6 times the measured."}, "notes": ["BoltzTraP2 interpolated the bands from 274 irreducible k-points. The sums over the Fermi surface are at 300 K, without spin–orbit coupling. The plasma frequency is Drude's, unscreened. All electrons are taken to have one mean free path λ, which isn't calculated. Correlations that make electrons heavier are left out."], "values": {"plasma_frequency_eV": 2.31, "rms_fermi_velocity_1e5_m_per_s": 2.82, "resistivity_times_mean_free_path_1e-16_ohm_m2": 28.7, "lowest_plasma_frequency_eV": 2.11, "highest_plasma_frequency_eV": 2.61, "resistivity_times_mean_free_path_along_best_axis_1e-16_ohm_m2": 25.2, "resistivity_times_mean_free_path_along_worst_axis_1e-16_ohm_m2": 31.5}, "structure": {"cell": {"a": 4.646, "b": 10.942, "c": 15.176}, "sites": [["La", "4c", 0, 0.1043, 0.25], ["La", "8f", 0, 0.4005, 0.1067], ["Zn", "4c", 0, 0.8083, 0.25], ["Zn", "8f", 0, 0.1149, 0.034], ["Al", "8f", 0, 0.3005, 0.597]], "relaxed_in": "r²SCAN", "starting_structure": "a guess, made by putting other elements into a known structure and scaling its cell"}, "ground_state": {"method": "r²SCAN", "program": "dft", "energy_above_hull_meV_per_atom": 19, "magnetic_order": "none"}, "notes_on_the_results": {"notes": ["The plasma frequency is 2.61 eV along c, 2.19 along a and 2.11 along b, with a root mean square of 2.31. On their own k-mesh, these sums have 0.62 states per eV and atom at the Fermi level.", "The resistivity times λ is 25.2 × 10⁻¹⁶ Ω m² along c, 30.0 along a and 31.5 along b, with a harmonic mean of 28.7."]}, "run_times": {"this_property": ["r²SCAN single point with band energies, 5 runs (16 atoms, 120 k-points): from 14 s (bands at 50 k-points) to 64 s (bands at 320 k-points) on 16 vCPUs (AMD EPYC), summing to 3.3 min.", "BoltzTraP2, band interpolation and Boltzmann transport, 3 runs (16 atoms): from 3 s (10 bands, 50 irreducible k-points) to 4 s (11 bands, 134 irreducible k-points) on 4 vCPUs, summing to 10 s.", "Together these used 54 vCPU-minutes."]}}